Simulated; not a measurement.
{"material": "F-43m ZnTe(100) on P-42m AgIn₅Se₈(001)", "family": "junctions of semiconductors and insulators", "design": {"substrate": "AgIn5Se8", "film": "ZnTe", "fit": 1}, "method": "One abrupt interface between two stoichiometric slabs in vacuum, at 0 K, with the film strained to the substrate. Indices are on the axes of each space group's standard setting. Each crystal was relaxed beforehand in r²SCAN+rVV10 in VASP. The learned potential PET-MAD ranked its faces and endings, and with D3 chose the arrangement, and but for magnetic metals and some other magnets set the film's thinning and inner displacements and each slab's far face, which DFT holds as they are. r²SCAN+rVV10 in our DFT code (PAW, 480 eV, dipole correction) relaxed up to 6 Å on each side of the interface, and the same atoms of each slab alone, for up to three pairs of endings. The values are those of the pair with the highest work of separation less the cost of its two cuts, which is the potential's less what the bare slabs gain in DFT. Band edges are those of the unstrained bulk crystals in HSE06, plus any spin–orbit shift from r²SCAN in VASP, lined up by the atoms' potentials in each slab's middle, and followed to the interface along any field there.", "check_against_measurements": {"summary": "The valence offsets were compared with published measurements on 103 pairs, whatever face was measured, and the conduction offsets on 40, many of them derived from measured gaps. They were 0.91 and 0.93 eV off (root mean square). Half of the valence offsets were within 0.38 eV, but 19 missed by over 1 eV, and the worst by 3.9 eV. Sorted afterwards, those with a face that is said to be made neutral by a partly filled plane, or with a warning of a field, did no better than predicting no change, and those with a gap of over 6 eV were about 1.2 eV off. The work and the dipole are unchecked. About a fifth of the library was added after this comparison: most of its magnets, ordered alloys and semimetals, every crystal of over 24 atoms, and those with Pr, Nd or a noble gas.", "properties": {"valence offset": {"bar": "missed, with a mean error in a change of 0.92 eV, against a bar of 0.35 and 1.76 for predicting no change", "least_change_taken_as_resolved": "0.95 eV"}, "conduction offset": {"bar": "missed, with a mean error in a change of 0.70 eV, against a bar of 0.35 and 1.42 for predicting no change", "least_change_taken_as_resolved": "0.95 eV"}}}, "known_limit": "Our DFT code often warns that a k-mesh, which is shifted off Γ, lacks the crystal's symmetry. For 107 bulk crystals with that warning, the HSE06 gaps were within 0.1 eV of VASP's. Its effect on the slabs is untested.", "warnings": ["Nothing tests how far the two crystals would react in time, or whether this interface could be grown. Other faces, endings or oxygen contents can give very different values."], "caution": "Some of these results are doubtful; see the notes after them.", "substrate": {"formula": "AgIn5Se8", "space_group": "P-42m", "lattice_lengths_A": [5.809, 5.809, 11.733], "face": "(001)", "cells_in_the_ending": 2, "outer_planes_before_relaxing": "Ag, Se₄ at 1.4 Å, In₄ at 2.9 Å", "on_the_relaxed_bare_face": "each element's outermost atom lies at a depth of 0.0 Å for Ag, 0.1 Å for Se and 1.7 Å for In", "hse06_gap_eV": 1.18, "r2scan_rvv10_gap_without_spin_orbit_coupling_eV": 0.64, "spin_orbit_coupling_included": true, "bare_ionisation_energy_eV": 6.03, "bare_electron_affinity_eV": 4.85}, "film": {"formula": "ZnTe", "space_group": "F-43m", "lattice_lengths_A": [6.085, 6.085, 6.085], "face": "(100)", "cells_in_the_ending": 2, "outer_planes_before_relaxing": "Zn, Te₂ at 1.5 Å", "on_the_relaxed_bare_face": "each element's outermost atom lies at a depth of 0.0 Å for Zn and 0.0 Å for Te", "note": "The lattice lengths are the unstrained crystal's, and the bare levels the strained film's.", "hse06_gap_eV": 2.03, "r2scan_rvv10_gap_without_spin_orbit_coupling_eV": 1.83, "spin_orbit_coupling_included": true, "bare_ionisation_energy_eV": 5.08, "bare_electron_affinity_eV": 3.05}, "fit": "4 cells of ZnTe(100) on 2 of AgIn₅Se₈(001), with [010] along [010], in 67.5 Å² and 104 atoms; the film is strained by −4.5% and −4.5% in the plane and +5.0% along its normal", "values": {"valence_offset_eV": 1.38, "conduction_offset_eV": 2.23, "work_of_separation_J_per_m2": 0.71, "shortest_distance_across_A": 2.55, "interface_dipole_eV": 0.43, "alignment": "a broken gap (type III), with the lower conduction edge in AgIn₅Se₈ and the higher valence edge in ZnTe"}, "standard_errors": {"valence_offset_eV": 0.2, "conduction_offset_eV": 0.2, "interface_dipole_eV": 0.2}, "definitions": {"valence_offset_eV": "The film's valence edge less the substrate's.", "conduction_offset_eV": "The film's conduction edge less the substrate's.", "work_of_separation_J_per_m2": "The energy to part the interface into two relaxed slabs, with the film still strained.", "shortest_distance_across_A": "The shortest distance between an atom of the substrate and one of the film.", "interface_dipole_eV": "How far joining raises the film's levels against the substrate's, from where a common vacuum level puts them.", "standard_errors": "Rough allowances for tied endings, a field in a slab, charge in r²SCAN's bands or a semimetal's gap on the k-mesh. They aren't statistical, and leave out the method's own error."}, "search": ["the learned potential PET-MAD, with D3's dispersion, relaxed 32 placings of 2 pairs of endings, and has a work of separation of 0.80 J/m² for this one", "AgIn₅Se₈(001) is made neutral by a partly filled outer plane, and ends, before relaxing and in 2 cells of its face, in Ag, Se₄ at 1.4 Å, In₄ at 2.9 Å", "ZnTe(100) is made neutral by a partly filled outer plane, and ends, before relaxing and in 2 cells of its face, in Zn, Te₂ at 1.5 Å"], "other_endings": ["in the same DFT with ZnTe ending in Te, Zn₂ at 1.5 Å, which ranks 0.68 J/m² behind: valence offset −0.64 eV, conduction offset +0.21 eV, dipole −0.49 eV and work of separation 0.23 J/m², with a bare ionisation energy of 6.18 eV for ZnTe and Te–Ag nearest across (its joined cell's furthest atom, of Ag, moved 0.69 Å)"], "bonding": "shortest distance across 2.55 Å (Zn–Se, the film's atom first); contacts within 1.17 times their covalent radii and 0.7 Å of both atoms' shortest: Zn–Se 5.9 per nm² at 2.55–2.63 Å, Te–Ag 3.0 per nm² at 2.70 Å", "structure": {"cell_A": [[0.0, 5.809, 0.0], [-11.618, 0.0, 0.0], [0.0, 0.0, 53.76]], "symbols": "Ag Se Se Se Se In In In In Se Se Se Se In In Se Se Se Se In In In In Se Se Se Se Ag Ag Se Se Se Se In In In In Se Se Se Se In In Se Se Se Se In In In In Se Se Se Se Ag Zn Te Te Zn Zn Te Te Zn Zn Te Te Zn Zn Te Te Zn Zn Te Te Zn Zn Te Te Zn Zn Te Te Zn Zn Te Te Zn Zn Te Te Zn Zn Te Te Zn Zn Te Te Zn Zn Te Te Zn", "substrate_atoms": 56, "positions_from_the_learned_potential_A": [[-0.0, 0.0, 6.88], [-1.73, 1.73, 7.07], [-4.37, 4.37, 7.01], [-7.25, 1.46, 7.01], [-9.89, 4.08, 7.07], [-11.62, 2.91, 8.62], [-3.01, 5.8, 8.57], [-5.81, 2.91, 8.52], [-8.6, 0.02, 8.57], [-1.34, 4.53, 10.25], [-4.52, 1.35, 10.27], [-7.1, 4.46, 10.27], [-10.28, 1.29, 10.25], [-2.9, 2.9, 11.58], [-8.71, 2.9, 11.58], [-1.31, 1.31, 12.89], [-4.5, 4.5, 12.89], [-7.11, 1.31, 12.89], [-10.31, 4.5, 12.89], [-2.9, 0.0, 14.57], [0.0, 2.9, 14.57], [-8.71, 0.0, 14.57], [-5.81, 2.9, 14.57], [-1.6, 4.21, 16.08], [-4.21, 1.6, 16.08], [-7.41, 4.21, 16.08], [-10.02, 1.6, 16.08], [0.0, 0.0, 17.45], [-5.81, 0.0, 17.45], [-1.6, 1.6, 18.81], [-4.21, 4.21, 18.81], [-7.41, 1.6, 18.81], [-10.02, 4.21, 18.81], [0.0, 2.9, 20.33], [-2.9, 0.0, 20.33], [-5.81, 2.9, 20.33], [-8.71, 0.0, 20.33], [-1.31, 4.5, 22.01], [-4.5, 1.31, 22.01], [-7.11, 4.5, 22.01], [-10.31, 1.31, 22.01], [-2.9, 2.9, 23.31], [-8.71, 2.9, 23.31], [-1.31, 1.34, 24.71], [-4.48, 4.51, 24.7], [-7.14, 1.3, 24.7], [-10.31, 4.47, 24.71], [-2.85, 5.76, 26.35], [-0.0, 2.91, 26.39], [-8.77, 0.05, 26.35], [-5.81, 2.9, 26.3], [-1.34, 4.45, 27.96], [-4.21, 1.59, 27.83], [-7.41, 4.22, 27.83], [-10.28, 1.36, 27.95], [-5.81, 5.81, 29.15], [-5.81, 0.0, 46.88], [-7.5, 4.11, 46.83], [-9.92, 1.7, 46.83], [-5.81, 2.9, 45.17], [-8.72, 5.81, 45.17], [-7.25, 1.44, 43.56], [-10.18, 4.37, 43.56], [-5.81, 5.81, 41.96], [-8.71, 2.9, 41.96], [-7.26, 4.36, 40.36], [-10.17, 1.45, 40.36], [-5.81, 2.9, 38.76], [-8.71, 5.81, 38.76], [-7.26, 1.45, 37.16], [-10.17, 4.36, 37.16], [-5.81, 5.81, 35.57], [-8.71, 2.9, 35.57], [-7.27, 4.37, 33.99], [-10.18, 1.46, 33.99], [-5.81, 2.9, 32.42], [-8.79, 5.74, 32.38], [-7.3, 1.46, 30.87], [-10.35, 4.51, 30.73], [-8.9, 2.85, 29.45], [-0.0, 0.0, 46.88], [-1.69, 4.11, 46.83], [-4.11, 1.7, 46.83], [-11.62, 2.9, 45.17], [-2.91, 5.81, 45.17], [-1.44, 1.44, 43.56], [-4.37, 4.37, 43.56], [-11.62, 5.81, 41.96], [-2.9, 2.9, 41.96], [-1.45, 4.36, 40.36], [-4.36, 1.45, 40.36], [-11.62, 2.9, 38.76], [-2.9, 5.81, 38.76], [-1.45, 1.45, 37.16], [-4.36, 4.36, 37.16], [-11.62, 5.81, 35.57], [-2.9, 2.9, 35.57], [-1.44, 4.35, 33.99], [-4.35, 1.44, 33.99], [-0.0, 2.9, 32.34], [-2.83, 0.06, 32.38], [-1.27, 1.3, 30.72], [-4.32, 4.35, 30.87], [-2.73, 2.95, 29.45]], "relaxed_positions_A": [[-0.0, 0.0, 6.88], [-1.73, 1.73, 7.07], [-4.37, 4.37, 7.01], [-7.25, 1.46, 7.01], [-9.89, 4.08, 7.07], [-11.62, 2.91, 8.62], [-3.01, 5.8, 8.57], [-5.81, 2.91, 8.52], [-8.6, 0.02, 8.57], [-1.34, 4.53, 10.25], [-4.52, 1.35, 10.27], [-7.1, 4.46, 10.27], [-10.28, 1.29, 10.25], [-2.9, 2.9, 11.58], [-8.71, 2.9, 11.58], [-1.31, 1.31, 12.89], [-4.5, 4.5, 12.89], [-7.11, 1.31, 12.89], [-10.31, 4.5, 12.89], [-2.9, 0.0, 14.57], [0.0, 2.9, 14.57], [-8.71, 0.0, 14.57], [-5.81, 2.9, 14.57], [-1.6, 4.21, 16.08], [-4.21, 1.6, 16.08], [-7.41, 4.21, 16.08], [-10.02, 1.6, 16.08], [0.0, 0.0, 17.45], [-5.81, 0.0, 17.45], [-1.6, 1.6, 18.81], [-4.21, 4.21, 18.81], [-7.41, 1.6, 18.81], [-10.02, 4.21, 18.81], [0.0, 2.9, 20.33], [-2.9, 0.0, 20.33], [-5.81, 2.9, 20.33], [-8.71, 0.0, 20.33], [-1.31, 4.5, 22.01], [-4.5, 1.31, 22.01], [-7.11, 4.5, 22.01], [-10.31, 1.31, 22.01], [-2.9, 2.9, 23.31], [-8.71, 2.9, 23.31], [-1.3, 1.34, 24.68], [-4.48, 4.53, 24.67], [-7.14, 1.28, 24.67], [-10.32, 4.47, 24.68], [-2.84, 5.77, 26.34], [-0.0, 2.91, 26.4], [-8.78, 0.04, 26.34], [-5.81, 2.91, 26.28], [-1.34, 4.47, 27.96], [-4.21, 1.59, 27.81], [-7.41, 4.22, 27.81], [-10.28, 1.34, 27.95], [-5.81, 5.81, 29.15], [-5.81, 0.0, 46.87], [-7.5, 4.11, 46.82], [-9.92, 1.7, 46.82], [-5.81, 2.9, 45.16], [-8.72, 5.81, 45.16], [-7.25, 1.44, 43.55], [-10.18, 4.37, 43.55], [-5.81, 5.81, 41.95], [-8.71, 2.9, 41.95], [-7.26, 4.36, 40.35], [-10.17, 1.45, 40.35], [-5.81, 2.9, 38.75], [-8.71, 5.81, 38.75], [-7.26, 1.45, 37.15], [-10.17, 4.36, 37.15], [-5.81, 5.81, 35.56], [-8.71, 2.9, 35.56], [-7.28, 4.37, 33.97], [-10.18, 1.46, 33.97], [-5.81, 2.9, 32.41], [-8.81, 5.74, 32.36], [-7.3, 1.45, 30.86], [-10.37, 4.53, 30.69], [-8.91, 2.85, 29.48], [-0.0, 0.0, 46.87], [-1.7, 4.11, 46.82], [-4.11, 1.7, 46.82], [-11.62, 2.9, 45.16], [-2.91, 5.81, 45.16], [-1.44, 1.44, 43.55], [-4.37, 4.37, 43.55], [-11.62, 5.81, 41.95], [-2.91, 2.9, 41.95], [-1.45, 4.36, 40.35], [-4.36, 1.45, 40.35], [-11.62, 2.9, 38.75], [-2.91, 5.81, 38.75], [-1.45, 1.45, 37.15], [-4.36, 4.36, 37.15], [-11.62, 5.81, 35.56], [-2.91, 2.9, 35.56], [-1.44, 4.34, 33.97], [-4.34, 1.44, 33.97], [-0.0, 2.9, 32.3], [-2.82, 0.07, 32.36], [-1.25, 1.28, 30.68], [-4.32, 4.35, 30.86], [-2.71, 2.96, 29.48]], "largest_force_eV_per_A": 0.03}, "notes_on_the_results": {"warnings": ["AgIn₅Se₈'s bare levels, and so the dipole, are those of its partly filled plane, and may be far from a real surface's. So may the line-up, where the crystals hardly bond.", "ZnTe's bare levels, and so the dipole, are those of its partly filled plane, and may be far from a real surface's. So may the line-up, where the crystals hardly bond.", "In r²SCAN's narrower gaps the two crystals' bands overlap, so charge that passes between them may make the offsets too small.", "Alone, the slab of ZnTe has rearranged, moving an atom of Zn by 1.5 Å. Its bare levels are that slab's, and the work is measured against it."]}, "run_times": ["structure search with the learned potential PET-MAD and D3 (104 atoms): 181 s on 16 vCPUs (AMD EPYC).", "r²SCAN+rVV10 potentials and edges of a bulk crystal in our DFT code, 2 runs (2 to 14 atoms): 4 to 7 s each on 16 vCPUs (AMD EPYC).", "HSE06 band edges of a bulk crystal in our DFT code, 2 runs (2 to 14 atoms): 17 to 26 s each on 16 vCPUs (AMD EPYC, Intel Xeon).", "r²SCAN+rVV10 relaxation of a slab in our DFT code, 5 runs (48 to 104 atoms): 30 to 603 s each on 16 vCPUs (AMD EPYC, Intel Xeon).", "r²SCAN+rVV10 single point of a slab in our DFT code, 5 runs (48 to 104 atoms): 37 to 192 s each on 16 vCPUs (AMD EPYC, Intel Xeon)."]}